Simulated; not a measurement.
{"series": "Core-level shifts of Sb in bixbyite Y₂O₃", "what_changes": "its site, its partner and the charge", "about": "These values are gathered from the members' own records, and the series may have further members that aren't given here. A pair of members is compared in the methods that have both. The methods disagree on it if two put it in opposite orders, each by more than any stated margin, and it's otherwise too close to tell if one is within that margin. Signs are counted likewise. A percentage is null where the mean size is within the margin. Agreement between methods doesn't show that they're right.", "quantities": [{"quantity": "its Sb 3d shift, against the line of Sb_Y(+2) in the same crystal, in eV", "methods_and_checks": ["Each is a ΔSCF shift in VASP, with a whole core hole, on r²SCAN's structure in a cell of 160 sites, and is positive for a higher binding energy. A small v is a vacancy. This method missed its lab check: r²SCAN's shifts of hosts' atoms were a mean 56% off those measured for the same bonds at surfaces, at interfaces and in films, mostly too large at charged defects and too small at neutral ones, and its shifts of guests were 89% off. That of Si–H in silicon had the wrong sign, and no metal's line was checked."], "members": [{"member": "Sb_Y(-2)", "note": "The Sb has 3 O at 2.11 to 2.54 Å. The site of Y that holds Sb is of kind 2 of 2, which has 6 O at 2.25 to 2.33 Å in the perfect crystal.", "r²SCAN": -3.5, "HSE06": -3.53, "PBEsol": -3.19}, {"member": "Sb_Y(0)", "note": "The Sb has 6 O at 2.14 to 2.52 Å. The site of Y that holds Sb is of kind 1 of 2, which has 6 O at 2.28 Å in the perfect crystal.", "r²SCAN": -1.51, "HSE06": -1.46, "PBEsol": -1.35}], "agreement": {"margin": 0.1, "all methods": {"on_each_member's_sign": {"agree": 2, "disagree": 0}, "on_each_pair's_order": {"agree": 1, "disagree": 0}}, "HSE06 against r²SCAN": {"on_each_member's_sign": {"agree": 2, "disagree": 0}, "on_each_pair's_order": {"agree": 1, "disagree": 0}, "mean_difference": 0.01, "mean_absolute_difference_as_percent_of_the_mean_size": 1.6, "mean_absolute_difference_in_changes_between_members_as_percent_of_their_mean_size": 4.0}, "PBEsol against r²SCAN": {"on_each_member's_sign": {"agree": 2, "disagree": 0}, "on_each_pair's_order": {"agree": 1, "disagree": 0}, "mean_difference": 0.235, "mean_absolute_difference_as_percent_of_the_mean_size": 9.4, "mean_absolute_difference_in_changes_between_members_as_percent_of_their_mean_size": 7.5}}}]}